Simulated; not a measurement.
{"material": "C2/m TaAs₂(20-1) on P-4m2 AlInP₂(100) [zincblende (110)]", "family": "metals on semiconductors and insulators", "design": {"substrate": "AlInP2", "film": "TaAs2", "fit": 1}, "method": "One abrupt interface between two stoichiometric slabs in vacuum, at 0 K, with the film strained to the substrate. Indices are on the axes of each space group's standard setting. Each crystal was relaxed beforehand in r²SCAN+rVV10 in VASP. The learned potential PET-MAD ranked its faces and endings, and with D3 chose the arrangement, and but for magnetic metals and some other magnets set the film's thinning and inner displacements and each slab's far face, which DFT holds as they are. r²SCAN+rVV10 in our DFT code (PAW, 480 eV, dipole correction) relaxed up to 6 Å on each side of the interface, and the same atoms of each slab alone, for up to three pairs of endings. The values are those of the pair with the highest work of separation less the cost of its two cuts, which is the potential's less what the bare slabs gain in DFT. Band edges are those of the unstrained bulk crystals in HSE06, plus any spin–orbit shift from r²SCAN in VASP, lined up by the atoms' potentials in each slab's middle, and followed to the interface along any field there.", "check_against_measurements": {"summary": "The barriers were compared with published measurements on 249 pairs, whatever face was measured and with a pair's two barriers related by its measured gap, and were 0.45 eV off for electrons and 0.53 for holes (root mean square), with the largest misses on wide gaps. Their differences between two substrates under one metal beat predicting none, though for electrons only narrowly without the gaps of over 5 eV, but those between two metals on one substrate didn't: they were 0.44 eV off against 0.38, though 70% of those measured at 0.2 eV or more had the right sign. The works were compared with those of 62 pairs, mostly from liquid drops on ceramics or glass and then raised by 28% (the median by which the solid metals' calculated surface energies exceed their liquids' measured surface tensions), and were 0.76 J/m² too high on average, most of all on nitrides, SiC and diamond, and their differences were worse than predicting none (1.04 against 0.54 J/m²). The dipole is unchecked. Where two metals' barriers were calculated to differ by 0.65 eV or more, the measured difference was typically a third of that, so a ranking of metals is the calculation's, and may not hold in real contacts. The 25 electron barriers that were calculated at 0.6 eV or less, with 1.5 eV or more for holes, were 0.5 eV too low on average. About a fifth of the library was added after this comparison: most of its magnets, ordered alloys and semimetals, every crystal of over 24 atoms, and those with Pr, Nd or a noble gas. Eleven electron barriers with those metals, seven of them Cr's, were then 0.77 eV off, or 0.43 without Cr on BN, which was 2.2 eV too low. Three more were stopped unfinished.", "properties": {"electron barrier": {"bar": "missed, with an error in a change of substrate of 0.63 eV, against a bar of 0.40 and 1.31 for predicting no change", "least_change_taken_as_resolved": "0.65 eV"}, "hole barrier": {"bar": "missed, with an error in a change of substrate of 0.80 eV, against a bar of 0.40 and 1.71 for predicting no change", "least_change_taken_as_resolved": "0.8 eV"}}, "failed": {"a barrier's change between two metals on one substrate": "an error of 0.44 eV, against a bar of 0.40 and 0.38 for predicting no change", "work of separation": "an error in a change of 1.04 J/m², against a bar of 0.45 and 0.54 for predicting no change"}}, "known_limit": "Against measurements of liquid metals on crystals with a gap, this method's works of separation did worse than predicting no change. They are those of ideal, clean faces, and can be many times the measured ones, above all on diamond, SiC and nitrides.", "warnings": ["Under this face, AlInP₂'s ordered cell has planes with unlike shares of In and Al, where a random alloy's are alike. So its bare levels and the values belong to this ordering and ending, and needn't be the alloy's.", "AlInP₂ is a small ordered cell, which stands for a crystal whose mixed atoms are usually disordered. Its gap and band edges may differ from a random one's by a few tenths of an eV.", "Nothing tests how far the two crystals would react in time, or whether this interface could be grown. Other faces, endings or oxygen contents can give very different values."], "caution": "Some of these results are doubtful; see the notes after them.", "substrate": {"formula": "AlInP2", "space_group": "P-4m2", "lattice_lengths_A": [4.0, 4.0, 5.688], "face": "(100)", "cells_in_the_ending": 1, "outer_planes_before_relaxing": "AlP, InP at 2.0 Å", "on_the_relaxed_bare_face": "each element's outermost atom lies at a depth of 0.0 Å for P, 0.7 Å for Al and 2.1 Å for In", "hse06_gap_eV": 2.19, "r2scan_rvv10_gap_without_spin_orbit_coupling_eV": 1.84, "spin_orbit_coupling_included": true, "bare_ionisation_energy_eV": 5.94, "bare_electron_affinity_eV": 3.76}, "film": {"formula": "TaAs2", "space_group": "C2/m", "lattice_lengths_A": [9.348, 3.406, 7.78], "face": "(20-1)", "cells_in_the_ending": 1, "outer_planes_before_relaxing": "As₂, Ta at 0.8 Å, Ta at 1.9 Å, As₂ at 2.6 Å", "on_the_relaxed_bare_face": "each element's outermost atom lies at a depth of 0.0 Å for As and 0.8 Å for Ta", "note": "The lattice lengths are the unstrained crystal's, and the bare levels the strained film's.", "bare_work_function_eV": 5.21}, "fit": "5 cells of TaAs₂(20-1) on 5 of AlInP₂(100), with [1-12] along [011], in 113.7 Å² and 190 atoms; the film is strained by +0.5% and −2.2% in the plane and +0.5% along its normal", "values": {"electron_barrier_eV": 0.76, "hole_barrier_eV": 1.42, "work_of_separation_J_per_m2": 1.17, "shortest_distance_across_A": 2.3, "interface_dipole_eV": 0.69}, "standard_errors": {}, "definitions": {"electron_barrier_eV": "The substrate's conduction edge less the Fermi level.", "hole_barrier_eV": "The Fermi level less the substrate's valence edge.", "work_of_separation_J_per_m2": "The energy to part the interface into two relaxed slabs, with the film still strained.", "shortest_distance_across_A": "The shortest distance between an atom of the substrate and one of the film.", "interface_dipole_eV": "How far joining raises the film's levels against the substrate's, from where a common vacuum level puts them."}, "search": ["the learned potential PET-MAD, with D3's dispersion, relaxed 32 placings of 2 pairs of endings, and has a work of separation of 1.26 J/m² for this one", "AlInP₂ ends, before relaxing and in one cell of its face, in AlP, InP at 2.0 Å", "TaAs₂ ends, before relaxing and in one cell of its face, in As₂, Ta at 0.8 Å, Ta at 1.9 Å, As₂ at 2.6 Å", "AlInP₂'s indices are on its ordered cell's axes, and its (100) is the (110) face of its parent zincblende"], "other_endings": ["in the same DFT with AlInP₂ ending in InP, AlP at 2.0 Å, which ranks 0.23 J/m² behind: electron barrier 0.86 eV, hole barrier 1.32 eV, dipole +0.76 eV and work of separation 0.94 J/m², with a bare ionisation energy of 5.77 eV for AlInP₂ and As–P nearest across (its joined cell's furthest atom, of In, moved 0.57 Å)"], "bonding": "shortest distance across 2.30 Å (As–P, the film's atom first); contacts within 1.17 times their covalent radii and 0.7 Å of both atoms' shortest: As–P 2.6 per nm² at 2.30–2.44 Å, As–Al 4.4 per nm² at 2.41–2.54 Å, Ta–P 1.8 per nm² at 2.67–2.85 Å", "structure": {"cell_A": [[4.0, 5.688, 0.0], [-11.999, 11.376, 0.0], [0.0, 0.0, 46.08]], "symbols": "In P Al P In P Al P In P Al P In P Al P In P Al P In P Al P In P Al P In P Al P In P Al P In P Al P In P Al P In P Al P In P Al P In P Al P In P Al P In P Al P In P Al P In P Al P In P Al P In P Al P In P Al P In P Al P In P Al P In P Al P In P Al P As As Ta Ta As As As As Ta Ta As As As As Ta Ta As As As As Ta Ta As As As As Ta Ta As As As As Ta Ta As As As As Ta Ta As As As As Ta Ta As As As As Ta Ta As As As As Ta Ta As As As As Ta Ta As As As As Ta Ta As As As As Ta Ta As As As As Ta Ta As As As As Ta Ta As As", "substrate_atoms": 100, "positions_from_the_learned_potential_A": [[-8.01, 10.95, 7.5], [-10.0, 9.63, 6.92], [-6.0, 14.2, 9.0], [-8.0, 12.9, 9.05], [-8.0, 11.36, 11.09], [-10.0, 9.79, 11.05], [-6.0, 14.22, 13.06], [-8.0, 12.93, 13.06], [-8.0, 11.38, 15.06], [-10.0, 9.83, 15.06], [-6.0, 14.22, 17.06], [-8.0, 12.93, 17.06], [-8.0, 11.38, 19.06], [-10.0, 9.83, 19.06], [-5.95, 14.18, 21.0], [-7.96, 12.92, 21.1], [-8.03, 11.49, 23.22], [-9.95, 9.91, 22.87], [-6.03, 14.31, 24.78], [-8.04, 13.17, 25.19], [-4.01, 5.27, 7.5], [-2.0, 9.63, 6.92], [-2.0, 8.51, 9.0], [-4.0, 7.22, 9.05], [-4.0, 5.67, 11.09], [-2.0, 9.79, 11.05], [-2.0, 8.53, 13.06], [-4.0, 7.24, 13.06], [-4.0, 5.69, 15.06], [-2.0, 9.83, 15.06], [-2.0, 8.53, 17.06], [-4.0, 7.24, 17.06], [-4.0, 5.69, 19.06], [-2.0, 9.83, 19.06], [-2.01, 8.55, 21.04], [-4.0, 7.24, 21.11], [-3.93, 5.7, 23.15], [-1.96, 9.92, 23.0], [-1.8, 8.58, 24.91], [-3.95, 7.53, 24.94], [-4.01, 10.95, 7.5], [-6.0, 9.63, 6.92], [-6.0, 8.51, 9.0], [-4.0, 12.9, 9.05], [-4.0, 11.36, 11.09], [-6.0, 9.79, 11.05], [-6.0, 8.53, 13.06], [-4.0, 12.93, 13.06], [-4.0, 11.38, 15.06], [-6.0, 9.83, 15.06], [-6.0, 8.53, 17.06], [-4.0, 12.93, 17.06], [-4.0, 11.38, 19.06], [-6.0, 9.83, 19.06], [-6.04, 8.5, 21.05], [-4.0, 12.85, 21.12], [-4.1, 11.27, 23.16], [-6.13, 9.81, 23.04], [-6.25, 8.39, 24.89], [-4.3, 12.82, 25.13], [-8.01, 16.64, 7.5], [1.99, 3.94, 6.92], [-10.0, 14.2, 9.0], [-0.0, 1.53, 9.05], [-8.0, 17.05, 11.09], [2.0, 4.11, 11.05], [2.0, 2.84, 13.06], [-0.0, 1.55, 13.06], [0.0, 0.0, 15.06], [2.0, 4.14, 15.06], [2.0, 2.84, 17.06], [-0.0, 1.55, 17.06], [0.0, 0.0, 19.06], [2.0, 4.14, 19.06], [-9.94, 14.22, 21.01], [0.02, 1.63, 21.02], [-11.88, 11.46, 23.0], [2.09, 4.28, 22.86], [2.12, 3.2, 24.91], [0.36, 1.61, 25.02], [-0.01, 5.27, 7.5], [-2.0, 3.94, 6.92], [-2.0, 2.82, 9.0], [-0.0, 7.22, 9.05], [0.0, 5.67, 11.09], [-2.0, 4.11, 11.05], [-2.0, 2.84, 13.06], [-0.0, 7.24, 13.06], [-0.0, 5.69, 15.06], [-2.0, 4.14, 15.06], [-2.0, 2.84, 17.06], [-0.0, 7.24, 17.06], [-0.0, 5.69, 19.06], [-2.0, 4.14, 19.06], [-2.04, 2.81, 21.04], [-0.05, 7.21, 21.07], [-0.07, 5.5, 22.94], [-2.06, 3.96, 23.14], [-1.92, 2.42, 24.98], [-0.05, 6.95, 24.96], [-6.84, 8.34, 39.16], [-5.54, 11.85, 38.98], [-4.57, 9.53, 38.27], [-4.77, 13.75, 37.23], [-3.83, 11.39, 36.6], [-6.48, 9.31, 36.36], [-8.66, 8.31, 34.5], [-4.1, 10.78, 34.28], [-6.37, 9.55, 33.67], [-3.36, 12.66, 32.56], [-5.63, 11.42, 31.95], [-5.06, 8.22, 31.76], [-7.24, 7.23, 29.91], [-5.86, 10.84, 29.56], [-4.87, 8.46, 29.1], [-4.97, 12.68, 27.84], [-4.07, 10.3, 27.31], [-6.69, 8.34, 27.25], [-3.64, 7.2, 39.16], [-2.34, 10.71, 38.98], [-1.37, 8.39, 38.27], [-5.57, 6.93, 37.23], [-4.63, 4.56, 36.6], [-3.28, 8.18, 36.36], [-5.46, 7.17, 34.5], [-0.9, 9.65, 34.28], [-3.17, 8.41, 33.67], [-4.16, 5.83, 32.56], [-2.43, 10.28, 31.95], [-1.86, 7.08, 31.72], [-4.02, 6.06, 29.93], [-2.66, 9.68, 29.67], [-1.74, 7.35, 28.96], [-5.95, 5.9, 28.09], [-1.06, 9.32, 27.12], [-3.75, 6.97, 27.16], [-0.44, 6.07, 39.16], [-3.14, 3.88, 38.98], [1.83, 7.25, 38.27], [-2.37, 5.79, 37.23], [-1.43, 3.43, 36.6], [-0.08, 7.04, 36.36], [-2.26, 6.03, 34.5], [-1.7, 2.82, 34.28], [0.03, 7.27, 33.67], [-0.96, 4.69, 32.56], [-3.23, 3.46, 31.95], [1.34, 5.92, 31.71], [-0.84, 4.96, 29.88], [0.5, 8.52, 29.66], [1.45, 6.17, 28.96], [-2.78, 4.74, 28.03], [-1.84, 2.48, 27.36], [-0.5, 5.9, 27.07], [2.76, 4.93, 39.16], [0.06, 2.75, 38.98], [-10.97, 11.8, 38.27], [0.83, 4.65, 37.23], [-10.23, 13.66, 36.6], [3.12, 5.9, 36.36], [0.94, 4.89, 34.5], [-10.5, 13.06, 34.28], [3.23, 6.13, 33.67], [2.24, 3.56, 32.56], [-0.03, 2.32, 31.95], [-7.47, 16.15, 31.71], [2.35, 3.77, 29.83], [-0.28, 1.68, 29.64], [-7.42, 16.36, 28.94], [0.43, 3.61, 28.01], [-10.74, 12.61, 27.23], [2.62, 4.7, 26.91], [-6.04, 15.17, 39.16], [-8.74, 12.99, 38.98], [-7.77, 10.66, 38.27], [-7.97, 14.89, 37.23], [-7.03, 12.53, 36.6], [-9.68, 10.45, 36.36], [-7.86, 15.13, 34.5], [-7.3, 11.92, 34.28], [-9.57, 10.68, 33.67], [-6.56, 13.8, 32.56], [-8.83, 12.56, 31.95], [-8.27, 9.35, 31.73], [-6.44, 14.01, 29.8], [-9.13, 11.95, 29.6], [-8.16, 9.61, 29.02], [-8.34, 13.74, 27.84], [-7.21, 11.47, 27.23], [-6.01, 15.09, 27.08]], "relaxed_positions_A": [[-8.01, 10.95, 7.5], [-10.0, 9.63, 6.92], [-6.0, 14.2, 9.0], [-8.0, 12.9, 9.05], [-8.0, 11.36, 11.09], [-10.0, 9.79, 11.05], [-6.0, 14.22, 13.06], [-8.0, 12.93, 13.06], [-8.0, 11.38, 15.06], [-10.0, 9.83, 15.06], [-6.0, 14.22, 17.06], [-8.0, 12.93, 17.06], [-8.0, 11.38, 19.06], [-10.0, 9.83, 19.06], [-5.96, 14.21, 21.02], [-7.95, 12.91, 21.12], [-7.98, 11.54, 23.31], [-9.92, 9.99, 22.88], [-6.03, 14.37, 24.77], [-8.06, 13.29, 25.17], [-4.01, 5.27, 7.5], [-2.0, 9.63, 6.92], [-2.0, 8.51, 9.0], [-4.0, 7.22, 9.05], [-4.0, 5.67, 11.09], [-2.0, 9.79, 11.05], [-2.0, 8.53, 13.06], [-4.0, 7.24, 13.06], [-4.0, 5.69, 15.06], [-2.0, 9.83, 15.06], [-2.0, 8.53, 17.06], [-4.0, 7.24, 17.06], [-4.0, 5.69, 19.06], [-2.0, 9.83, 19.06], [-2.03, 8.55, 21.06], [-4.01, 7.22, 21.13], [-3.95, 5.68, 23.18], [-1.97, 9.88, 23.03], [-1.83, 8.52, 24.94], [-3.98, 7.48, 25.0], [-4.01, 10.95, 7.5], [-6.0, 9.63, 6.92], [-6.0, 8.51, 9.0], [-4.0, 12.9, 9.05], [-4.0, 11.36, 11.09], [-6.0, 9.79, 11.05], [-6.0, 8.53, 13.06], [-4.0, 12.93, 13.06], [-4.0, 11.38, 15.06], [-6.0, 9.83, 15.06], [-6.0, 8.53, 17.06], [-4.0, 12.93, 17.06], [-4.0, 11.38, 19.06], [-6.0, 9.83, 19.06], [-6.05, 8.5, 21.06], [-4.01, 12.84, 21.12], [-4.1, 11.27, 23.17], [-6.13, 9.8, 23.05], [-6.29, 8.41, 24.94], [-4.34, 12.81, 25.11], [-8.01, 16.64, 7.5], [1.99, 3.94, 6.92], [-10.0, 14.2, 9.0], [-0.0, 1.53, 9.05], [-8.0, 17.05, 11.09], [2.0, 4.11, 11.05], [2.0, 2.84, 13.06], [0.0, 1.55, 13.06], [0.0, 0.0, 15.06], [2.0, 4.14, 15.06], [2.0, 2.84, 17.06], [0.0, 1.55, 17.06], [0.0, 0.0, 19.06], [2.0, 4.14, 19.06], [-9.91, 14.23, 21.02], [0.03, 1.65, 21.02], [-11.86, 11.54, 23.04], [2.08, 4.37, 22.82], [2.15, 3.3, 24.85], [0.37, 1.72, 25.12], [-0.01, 5.27, 7.5], [-2.0, 3.94, 6.92], [-2.0, 2.82, 9.0], [-0.0, 7.22, 9.05], [0.0, 5.67, 11.09], [-2.0, 4.11, 11.05], [-2.0, 2.84, 13.06], [0.0, 7.24, 13.06], [0.0, 5.69, 15.06], [-2.0, 4.14, 15.06], [-2.0, 2.84, 17.06], [0.0, 7.24, 17.06], [0.0, 5.69, 19.06], [-2.0, 4.14, 19.06], [-2.05, 2.8, 21.05], [-0.07, 7.21, 21.07], [-0.12, 5.5, 22.93], [-2.08, 3.93, 23.14], [-1.98, 2.41, 25.01], [-0.06, 6.88, 25.0], [-6.81, 8.19, 39.2], [-5.52, 11.69, 39.02], [-4.54, 9.37, 38.31], [-4.74, 13.6, 37.27], [-3.8, 11.24, 36.64], [-6.45, 9.16, 36.4], [-8.63, 8.15, 34.54], [-4.07, 10.63, 34.32], [-6.34, 9.39, 33.71], [-3.33, 12.5, 32.6], [-5.6, 11.27, 31.99], [-5.03, 8.07, 31.81], [-7.23, 7.05, 29.93], [-5.85, 10.7, 29.6], [-4.88, 8.31, 29.15], [-5.02, 12.54, 27.87], [-4.1, 10.16, 27.24], [-6.69, 8.15, 27.31], [-3.61, 7.05, 39.2], [-2.32, 10.56, 39.02], [-1.34, 8.23, 38.31], [-5.54, 6.77, 37.27], [-4.6, 4.41, 36.64], [-3.25, 8.02, 36.4], [-5.43, 7.01, 34.54], [-0.87, 9.49, 34.32], [-3.14, 8.25, 33.71], [-4.13, 5.68, 32.6], [-2.4, 10.13, 31.99], [-1.83, 6.93, 31.77], [-4.0, 5.91, 29.91], [-2.68, 9.55, 29.69], [-1.73, 7.21, 29.01], [-5.95, 5.74, 28.07], [-1.05, 9.16, 27.19], [-3.74, 6.83, 27.2], [-0.41, 5.91, 39.2], [-3.12, 3.73, 39.02], [1.86, 7.1, 38.31], [-2.34, 5.64, 37.27], [-1.4, 3.27, 36.64], [-0.05, 6.88, 36.4], [-2.23, 5.88, 34.54], [-1.67, 2.67, 34.32], [0.06, 7.12, 33.71], [-0.93, 4.54, 32.6], [-3.2, 3.3, 31.99], [1.36, 5.77, 31.76], [-0.83, 4.8, 29.86], [0.53, 8.38, 29.68], [1.45, 6.01, 29.02], [-2.74, 4.58, 28.0], [-1.82, 2.32, 27.41], [-0.46, 5.8, 27.1], [2.78, 4.77, 39.2], [0.08, 2.59, 39.02], [-10.94, 11.65, 38.31], [0.86, 4.5, 37.27], [-10.2, 13.51, 36.64], [3.15, 5.75, 36.4], [0.97, 4.74, 34.54], [-10.47, 12.91, 34.32], [3.26, 5.98, 33.71], [2.27, 3.4, 32.6], [-0.0, 2.17, 31.99], [-7.44, 16.01, 31.75], [2.38, 3.6, 29.84], [-0.24, 1.54, 29.65], [-7.38, 16.2, 28.97], [0.49, 3.44, 27.96], [-10.64, 12.44, 27.26], [2.69, 4.6, 26.96], [-6.01, 15.01, 39.2], [-8.71, 12.83, 39.02], [-7.74, 10.51, 38.31], [-7.94, 14.74, 37.27], [-7.0, 12.37, 36.64], [-9.65, 10.3, 36.4], [-7.83, 14.98, 34.54], [-7.27, 11.77, 34.32], [-9.54, 10.53, 33.71], [-6.53, 13.64, 32.6], [-8.8, 12.4, 31.99], [-8.24, 9.21, 31.78], [-6.43, 13.83, 29.83], [-9.04, 11.78, 29.6], [-8.11, 9.44, 29.08], [-8.27, 13.55, 27.82], [-7.25, 11.18, 27.12], [-5.97, 14.95, 27.14]], "largest_force_eV_per_A": 0.032}, "notes_on_the_results": {"warnings": ["TaAs₂ has few states at its Fermi level, which its faces, strain or doping can therefore move, and it's calculated without spin–orbit coupling."]}, "run_times": ["structure search with the learned potential PET-MAD and D3 (190 atoms): 465 s on 16 vCPUs (AMD EPYC).", "r²SCAN+rVV10 potentials and edges of a bulk crystal in our DFT code (4 atoms): 5 s on 16 vCPUs (AMD EPYC).", "HSE06 band edges of a bulk crystal in our DFT code (4 atoms): 7 s on 16 vCPUs (AMD EPYC).", "r²SCAN+rVV10 relaxation of a slab in our DFT code, 5 runs (90 to 190 atoms): 72 to 2,496 s each on 16 vCPUs (Intel Xeon).", "r²SCAN+rVV10 single point of a slab in our DFT code, 2 runs (190 atoms): 438 to 502 s each on 60 vCPUs (AMD EPYC).", "r²SCAN+rVV10 single point of a slab in our DFT code, 3 runs (90 to 100 atoms): 255 to 352 s each on 16 vCPUs (Intel Xeon)."]}